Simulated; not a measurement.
{"material": "Pnma YF₃(101) on R-3m YOF(0001)", "family": "junctions of semiconductors and insulators", "design": {"substrate": "YOF", "film": "YF3", "fit": 1}, "method": "One abrupt interface between two stoichiometric slabs in vacuum, at 0 K, with the film strained to the substrate. Indices are on the axes of each space group's standard setting. Each crystal was relaxed beforehand in r²SCAN+rVV10 in VASP. The learned potential PET-MAD ranked its faces and endings, and with D3 chose the arrangement, and but for magnetic metals and some other magnets set the film's thinning and inner displacements and each slab's far face, which DFT holds as they are. r²SCAN+rVV10 in our DFT code (PAW, 480 eV, dipole correction) relaxed up to 6 Å on each side of the interface, and the same atoms of each slab alone, for up to three pairs of endings. The values are those of the pair with the highest work of separation less the cost of its two cuts, which is the potential's less what the bare slabs gain in DFT. Band edges are those of the unstrained bulk crystals in HSE06, plus any spin–orbit shift from r²SCAN in VASP, lined up by the atoms' potentials in each slab's middle, and followed to the interface along any field there.", "check_against_measurements": {"summary": "The valence offsets were compared with published measurements on 103 pairs, whatever face was measured, and the conduction offsets on 40, many of them derived from measured gaps. They were 0.91 and 0.93 eV off (root mean square). Half of the valence offsets were within 0.38 eV, but 19 missed by over 1 eV, and the worst by 3.9 eV. Sorted afterwards, those with a face that is said to be made neutral by a partly filled plane, or with a warning of a field, did no better than predicting no change, and those with a gap of over 6 eV were about 1.2 eV off. The work and the dipole are unchecked. About a fifth of the library was added after this comparison: most of its magnets, ordered alloys and semimetals, every crystal of over 24 atoms, and those with Pr, Nd or a noble gas.", "properties": {"valence offset": {"bar": "missed, with a mean error in a change of 0.92 eV, against a bar of 0.35 and 1.76 for predicting no change", "least_change_taken_as_resolved": "0.95 eV"}, "conduction offset": {"bar": "missed, with a mean error in a change of 0.70 eV, against a bar of 0.35 and 1.42 for predicting no change", "least_change_taken_as_resolved": "0.95 eV"}}}, "known_limit": "Our DFT code often warns that a k-mesh, which is shifted off Γ, lacks the crystal's symmetry. For 107 bulk crystals with that warning, the HSE06 gaps were within 0.1 eV of VASP's. Its effect on the slabs is untested.", "warnings": ["Nothing tests how far the two crystals would react in time, or whether this interface could be grown. Other faces, endings or oxygen contents can give very different values."], "caution": "Some of these results are doubtful; see the notes after them.", "substrate": {"formula": "YOF", "space_group": "R-3m", "lattice_lengths_A": [3.786, 3.786, 18.832], "face": "(0001)", "cells_in_the_ending": 1, "outer_planes_before_relaxing": "F, Y at 1.0 Å, O at 1.6 Å", "on_the_relaxed_bare_face": "each element's outermost atom lies at a depth of 0.0 Å for F, 1.1 Å for Y and 1.6 Å for O", "hse06_gap_eV": 6.66, "r2scan_rvv10_gap_without_spin_orbit_coupling_eV": 5.47, "spin_orbit_coupling_included": true, "bare_ionisation_energy_eV": 7.53, "bare_electron_affinity_eV": 0.87}, "film": {"formula": "YF3", "space_group": "Pnma", "lattice_lengths_A": [6.37, 6.835, 4.34], "face": "(101)", "cells_in_the_ending": 1, "outer_planes_before_relaxing": "F, F at 0.6 Å, F₂ at 1.0 Å, Y at 1.3 Å (the cut goes through a plane of F₂, and leaves it partly filled, with F)", "on_the_relaxed_bare_face": "each element's outermost atom lies at a depth of 0.0 Å for F and 1.4 Å for Y", "note": "The lattice lengths are the unstrained crystal's, and the bare levels the strained film's.", "hse06_gap_eV": 10.31, "r2scan_rvv10_gap_without_spin_orbit_coupling_eV": 8.72, "spin_orbit_coupling_included": true, "bare_ionisation_energy_eV": 10.99, "bare_electron_affinity_eV": 0.67}, "fit": "1 cell of YF₃(101) on 4 of YOF(0001), with [010] along [10-10], in 49.7 Å² and 168 atoms; the film is strained by −1.8% and −4.1% in the plane and +2.9% along its normal", "values": {"valence_offset_eV": -2.93, "conduction_offset_eV": 0.72, "work_of_separation_J_per_m2": 0.82, "shortest_distance_across_A": 2.26, "interface_dipole_eV": 0.52, "alignment": "straddling (type I), with the lower conduction edge in YOF and the higher valence edge in YOF"}, "standard_errors": {}, "definitions": {"valence_offset_eV": "The film's valence edge less the substrate's.", "conduction_offset_eV": "The film's conduction edge less the substrate's.", "work_of_separation_J_per_m2": "The energy to part the interface into two relaxed slabs, with the film still strained.", "shortest_distance_across_A": "The shortest distance between an atom of the substrate and one of the film.", "interface_dipole_eV": "How far joining raises the film's levels against the substrate's, from where a common vacuum level puts them."}, "search": ["the learned potential PET-MAD, with D3's dispersion, relaxed 32 placings, and has a work of separation of 0.86 J/m² for this one", "YOF ends, before relaxing and in one cell of its face, in F, Y at 1.0 Å, O at 1.6 Å", "YF₃ ends, before relaxing and in one cell of its face, in F, F at 0.6 Å, F₂ at 1.0 Å, Y at 1.3 Å (the cut goes through a plane of F₂, and leaves it partly filled, with F)"], "other_endings": [], "bonding": "shortest distance across 2.26 Å (F–Y, the film's atom first); contacts within 1.17 times their covalent radii and 0.7 Å of both atoms' shortest: F–Y 6.0 per nm² at 2.26–2.55 Å, Y–F 4.0 per nm² at 2.27–2.43 Å", "structure": {"cell_A": [[0.0, 6.558, 0.0], [-7.572, 0.0, 0.0], [0.0, 0.0, 56.0]], "symbols": "F Y O O Y F F Y O O Y F F Y O O Y F F Y O O Y F F Y O O Y F F Y O O Y F F Y O O Y F F Y O O Y F F Y O O Y F F Y O O Y F F Y O O Y F F Y O O Y F F F F F Y Y F F F F Y Y F F F F F F F F Y Y F F F F Y Y F F F F F F F F Y Y F F F F Y Y F F F F F F F F Y Y F F F F Y Y F F F F F F F F Y Y F F F F Y Y F F F F F F F F Y Y F F F F Y Y F F F F", "substrate_atoms": 72, "positions_from_the_learned_potential_A": [[-1.89, 1.1, 7.52], [-3.79, 2.19, 8.58], [-3.78, 0.0, 9.15], [-3.79, 2.19, 10.84], [-5.68, 3.28, 11.4], [-1.89, 1.09, 12.46], [-1.89, 3.28, 13.82], [-1.89, 1.09, 14.86], [-3.79, 2.19, 15.42], [-1.89, 1.09, 17.13], [-3.79, 2.19, 17.69], [-3.79, 0.0, 18.74], [-3.79, 2.18, 20.12], [-5.67, 3.3, 21.15], [-1.89, 1.08, 21.75], [-1.92, 3.22, 23.45], [-1.88, 1.08, 24.1], [-3.92, 2.21, 25.16], [-3.78, 4.38, 7.52], [-5.68, 5.46, 8.58], [-5.68, 3.28, 9.15], [-5.68, 5.47, 10.84], [-0.0, 0.0, 11.4], [-3.79, 4.37, 12.46], [-3.79, 6.56, 13.82], [-3.79, 4.37, 14.86], [-5.68, 5.46, 15.42], [-3.79, 4.37, 17.13], [-5.68, 5.46, 17.69], [-5.68, 3.28, 18.74], [-5.67, 5.47, 20.14], [-0.01, 0.0, 21.17], [-3.77, 4.37, 21.74], [-3.77, 0.01, 23.45], [-3.77, 4.37, 24.02], [-5.62, 5.68, 25.14], [-5.68, 1.1, 7.52], [-7.57, 2.19, 8.58], [-7.57, 0.0, 9.15], [-7.57, 2.19, 10.84], [-1.89, 3.28, 11.4], [-5.68, 1.09, 12.46], [-5.68, 3.28, 13.82], [-5.68, 1.09, 14.86], [-7.57, 2.19, 15.42], [-5.68, 1.09, 17.13], [-7.57, 2.19, 17.69], [-7.57, 0.0, 18.74], [-7.57, 2.17, 20.11], [-1.91, 3.25, 21.16], [-5.68, 1.12, 21.74], [-5.68, 3.35, 23.44], [-5.68, 1.14, 23.96], [-7.49, 2.09, 25.05], [-7.57, 4.38, 7.52], [-1.89, 5.46, 8.58], [-1.89, 3.28, 9.15], [-1.89, 5.47, 10.84], [-3.79, 0.0, 11.4], [-7.57, 4.37, 12.46], [-0.0, 6.56, 13.82], [-7.57, 4.37, 14.86], [-1.89, 5.46, 15.42], [-0.0, 4.37, 17.13], [-1.89, 5.46, 17.69], [-1.89, 3.28, 18.74], [-1.9, 5.47, 20.12], [-3.77, 6.56, 21.19], [-0.02, 4.35, 21.69], [-0.0, 6.52, 23.43], [-0.04, 4.33, 23.94], [-1.88, 5.37, 25.0], [-0.72, 1.9, 48.48], [-4.34, 1.89, 47.97], [-6.06, 3.91, 47.77], [-6.05, 6.44, 47.77], [-2.39, 1.9, 47.09], [-6.44, 1.9, 47.09], [-3.02, 3.99, 46.85], [-3.02, 6.36, 46.85], [-0.67, 3.22, 46.3], [-0.67, 0.58, 46.29], [-4.99, 5.18, 46.33], [-1.47, 5.18, 45.61], [-5.18, 3.11, 45.5], [-5.18, 0.68, 45.5], [-6.84, 5.18, 45.05], [-2.77, 1.89, 44.84], [-3.46, 5.18, 44.48], [-7.03, 1.9, 44.06], [-1.14, 3.95, 43.79], [-1.15, 6.41, 43.78], [-4.89, 1.9, 43.59], [-1.37, 1.9, 42.96], [-5.49, 3.94, 42.97], [-5.48, 6.4, 42.98], [-3.19, 3.14, 42.55], [-3.19, 0.66, 42.55], [-7.31, 5.18, 42.49], [-3.83, 5.17, 42.0], [-7.56, 3.13, 41.69], [-7.55, 0.67, 41.69], [-1.66, 5.18, 41.32], [-5.22, 1.89, 41.12], [-5.86, 5.18, 40.68], [-1.85, 1.89, 40.49], [-3.53, 3.94, 40.11], [-3.53, 6.4, 40.11], [-7.26, 1.9, 39.8], [-3.77, 1.9, 39.31], [-0.32, 3.94, 39.25], [-0.32, 6.41, 39.26], [-5.59, 3.14, 38.86], [-5.59, 0.66, 38.86], [-2.14, 5.18, 38.8], [-6.23, 5.17, 38.31], [-2.38, 3.13, 38.0], [-2.38, 0.67, 38.0], [-4.06, 5.18, 37.63], [-0.05, 1.89, 37.43], [-0.69, 5.18, 36.99], [-4.25, 1.89, 36.8], [-5.93, 3.94, 36.42], [-5.93, 6.4, 36.42], [-2.09, 1.9, 36.11], [-6.17, 1.9, 35.62], [-2.73, 3.94, 35.56], [-2.72, 6.41, 35.56], [-0.42, 3.14, 35.17], [-0.42, 0.66, 35.16], [-4.54, 5.18, 35.11], [-1.05, 5.17, 34.62], [-4.78, 3.13, 34.31], [-4.78, 0.67, 34.31], [-6.46, 5.18, 33.93], [-2.45, 1.89, 33.74], [-3.09, 5.18, 33.3], [-6.65, 1.89, 33.1], [-0.76, 3.94, 32.73], [-0.76, 6.4, 32.73], [-4.49, 1.9, 32.42], [-1.01, 1.89, 31.93], [-5.08, 3.95, 31.84], [-5.11, 6.42, 31.85], [-2.81, 3.13, 31.44], [-2.83, 0.67, 31.42], [-6.93, 5.17, 31.46], [-3.41, 5.18, 30.84], [-7.13, 3.08, 30.7], [-7.19, 0.63, 30.57], [-1.28, 5.19, 30.35], [-4.84, 1.89, 29.9], [-5.45, 5.25, 29.61], [-1.46, 1.9, 29.35], [-3.13, 3.96, 28.93], [-3.09, 6.4, 28.86], [-6.86, 1.94, 28.79], [-3.32, 1.92, 28.03], [-7.5, 4.03, 28.46], [-0.0, 0.02, 27.89], [-5.31, 3.07, 27.59], [-5.21, 0.72, 27.51], [-1.76, 5.14, 27.41], [-5.78, 5.19, 27.36], [-1.88, 3.06, 26.85], [-2.26, 0.62, 26.57], [-3.78, 4.84, 26.53], [-7.49, 4.59, 26.18]], "relaxed_positions_A": [[-1.89, 1.1, 7.52], [-3.79, 2.19, 8.58], [-3.78, 0.0, 9.15], [-3.79, 2.19, 10.84], [-5.68, 3.28, 11.4], [-1.89, 1.09, 12.46], [-1.89, 3.28, 13.82], [-1.89, 1.09, 14.86], [-3.79, 2.19, 15.42], [-1.89, 1.09, 17.13], [-3.79, 2.19, 17.69], [-3.79, 0.0, 18.74], [-3.79, 2.18, 20.11], [-5.67, 3.3, 21.14], [-1.88, 1.08, 21.74], [-1.92, 3.22, 23.43], [-1.88, 1.08, 24.08], [-3.92, 2.21, 25.16], [-3.78, 4.38, 7.52], [-5.68, 5.46, 8.58], [-5.68, 3.28, 9.15], [-5.68, 5.47, 10.84], [-0.0, 0.0, 11.4], [-3.79, 4.37, 12.46], [-3.79, 6.56, 13.82], [-3.79, 4.37, 14.86], [-5.68, 5.46, 15.42], [-3.79, 4.37, 17.13], [-5.68, 5.46, 17.69], [-5.68, 3.28, 18.74], [-5.67, 5.47, 20.12], [-0.01, -0.0, 21.16], [-3.77, 4.37, 21.73], [-3.76, 0.01, 23.44], [-3.77, 4.37, 24.0], [-5.61, 5.69, 25.13], [-5.68, 1.1, 7.52], [-7.57, 2.19, 8.58], [-7.57, 0.0, 9.15], [-7.57, 2.19, 10.84], [-1.89, 3.28, 11.4], [-5.68, 1.09, 12.46], [-5.68, 3.28, 13.82], [-5.68, 1.09, 14.86], [-7.57, 2.19, 15.42], [-5.68, 1.09, 17.13], [-7.57, 2.19, 17.69], [-7.57, 0.0, 18.74], [-7.57, 2.17, 20.1], [-1.91, 3.25, 21.15], [-5.68, 1.12, 21.73], [-5.67, 3.35, 23.42], [-5.68, 1.14, 23.95], [-7.49, 2.09, 25.04], [-7.57, 4.38, 7.52], [-1.89, 5.46, 8.58], [-1.89, 3.28, 9.15], [-1.89, 5.47, 10.84], [-3.79, 0.0, 11.4], [-7.57, 4.37, 12.46], [0.0, 6.56, 13.82], [-7.57, 4.37, 14.86], [-1.89, 5.46, 15.42], [0.0, 4.37, 17.13], [-1.89, 5.46, 17.69], [-1.89, 3.28, 18.74], [-1.9, 5.47, 20.1], [-3.77, 6.56, 21.17], [-0.02, 4.35, 21.67], [0.0, 6.52, 23.41], [-0.04, 4.32, 23.92], [-1.88, 5.36, 24.99], [-0.72, 1.9, 48.44], [-4.34, 1.9, 47.94], [-6.06, 3.91, 47.73], [-6.05, 6.44, 47.73], [-2.38, 1.9, 47.05], [-6.44, 1.9, 47.05], [-3.02, 3.99, 46.81], [-3.02, 6.37, 46.81], [-0.67, 3.22, 46.26], [-0.67, 0.58, 46.25], [-4.99, 5.18, 46.29], [-1.47, 5.18, 45.57], [-5.18, 3.11, 45.46], [-5.18, 0.68, 45.46], [-6.84, 5.18, 45.01], [-2.77, 1.9, 44.8], [-3.46, 5.18, 44.44], [-7.03, 1.9, 44.02], [-1.14, 3.95, 43.75], [-1.14, 6.41, 43.75], [-4.89, 1.9, 43.55], [-1.37, 1.9, 42.92], [-5.48, 3.94, 42.93], [-5.48, 6.41, 42.94], [-3.19, 3.14, 42.51], [-3.19, 0.67, 42.51], [-7.31, 5.18, 42.45], [-3.82, 5.18, 41.96], [-7.55, 3.13, 41.65], [-7.55, 0.67, 41.65], [-1.66, 5.18, 41.28], [-5.22, 1.89, 41.08], [-5.86, 5.18, 40.64], [-1.85, 1.89, 40.45], [-3.53, 3.94, 40.07], [-3.53, 6.41, 40.07], [-7.26, 1.9, 39.76], [-3.77, 1.9, 39.27], [-0.32, 3.94, 39.21], [-0.32, 6.41, 39.22], [-5.59, 3.14, 38.82], [-5.59, 0.67, 38.82], [-2.14, 5.18, 38.76], [-6.22, 5.18, 38.27], [-2.38, 3.13, 37.96], [-2.38, 0.67, 37.96], [-4.06, 5.18, 37.59], [-0.05, 1.89, 37.39], [-0.69, 5.18, 36.95], [-4.25, 1.89, 36.76], [-5.93, 3.94, 36.38], [-5.93, 6.41, 36.38], [-2.08, 1.9, 36.07], [-6.17, 1.9, 35.58], [-2.72, 3.94, 35.52], [-2.72, 6.41, 35.52], [-0.41, 3.14, 35.13], [-0.42, 0.67, 35.12], [-4.54, 5.18, 35.07], [-1.05, 5.18, 34.58], [-4.78, 3.13, 34.27], [-4.78, 0.67, 34.27], [-6.46, 5.18, 33.89], [-2.45, 1.89, 33.7], [-3.09, 5.18, 33.26], [-6.65, 1.89, 33.06], [-0.75, 3.94, 32.69], [-0.76, 6.41, 32.69], [-4.49, 1.9, 32.38], [-1.02, 1.89, 31.88], [-5.09, 3.95, 31.81], [-5.11, 6.42, 31.83], [-2.82, 3.13, 31.42], [-2.83, 0.67, 31.4], [-6.93, 5.17, 31.42], [-3.42, 5.19, 30.82], [-7.12, 3.08, 30.68], [-7.18, 0.63, 30.54], [-1.28, 5.19, 30.33], [-4.84, 1.89, 29.88], [-5.44, 5.24, 29.59], [-1.46, 1.9, 29.35], [-3.13, 3.96, 28.91], [-3.1, 6.41, 28.85], [-6.86, 1.95, 28.77], [-3.32, 1.92, 28.01], [-7.5, 4.05, 28.44], [-0.0, 0.03, 27.87], [-5.31, 3.08, 27.58], [-5.2, 0.73, 27.5], [-1.76, 5.15, 27.4], [-5.78, 5.19, 27.34], [-1.87, 3.06, 26.85], [-2.26, 0.62, 26.56], [-3.78, 4.83, 26.52], [-7.49, 4.61, 26.16]], "largest_force_eV_per_A": 0.076}, "notes_on_the_results": {"warnings": ["In the slab of YF₃, the elements' potentials have shifted from the bulk's by amounts that differ by 0.33 eV, and their mean places its edges.", "YF₃'s bare levels, and so the dipole, are those of its partly filled plane, and may be far from a real surface's. So may the line-up, where the crystals hardly bond."]}, "run_times": ["structure search with the learned potential PET-MAD and D3 (168 atoms): 356 s on 16 vCPUs (AMD EPYC).", "r²SCAN+rVV10 potentials and edges of a bulk crystal in our DFT code, 2 runs (6 to 16 atoms): 5 to 11 s each on 16 vCPUs (AMD EPYC).", "HSE06 band edges of a bulk crystal in our DFT code, 2 runs (6 to 16 atoms): 9 s each on 16 vCPUs (AMD EPYC, Intel Xeon).", "r²SCAN+rVV10 relaxation of a slab in our DFT code, 3 runs (72 to 168 atoms): 35 to 172 s each on 16 vCPUs (AMD EPYC).", "r²SCAN+rVV10 single point of a slab in our DFT code, 3 runs (72 to 168 atoms): 49 to 267 s each on 16 vCPUs (AMD EPYC)."]}